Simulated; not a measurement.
{"material": "P-4m2 InGaSb₂(100) [zincblende (110)] on I4₁/a ZrGeO₄(112)", "family": "junctions of semiconductors and insulators", "design": {"substrate": "ZrGeO4", "film": "InGaSb2", "fit": 1}, "method": "One abrupt interface between two stoichiometric slabs in vacuum, at 0 K, with the film strained to the substrate. Indices are on the axes of each space group's standard setting. Each crystal was relaxed beforehand in r²SCAN+rVV10 in VASP. The learned potential PET-MAD ranked its faces and endings, and with D3 chose the arrangement, and but for magnetic metals and some other magnets set the film's thinning and inner displacements and each slab's far face, which DFT holds as they are. r²SCAN+rVV10 in our DFT code (PAW, 480 eV, dipole correction) relaxed up to 6 Å on each side of the interface, and the same atoms of each slab alone, for up to three pairs of endings. The values are those of the pair with the highest work of separation less the cost of its two cuts, which is the potential's less what the bare slabs gain in DFT. Band edges are those of the unstrained bulk crystals in HSE06, plus any spin–orbit shift from r²SCAN in VASP, lined up by the atoms' potentials in each slab's middle, and followed to the interface along any field there.", "check_against_measurements": {"summary": "The valence offsets were compared with published measurements on 103 pairs, whatever face was measured, and the conduction offsets on 40, many of them derived from measured gaps. They were 0.91 and 0.93 eV off (root mean square). Half of the valence offsets were within 0.38 eV, but 19 missed by over 1 eV, and the worst by 3.9 eV. Sorted afterwards, those with a face that is said to be made neutral by a partly filled plane, or with a warning of a field, did no better than predicting no change, and those with a gap of over 6 eV were about 1.2 eV off. The work and the dipole are unchecked. About a fifth of the library was added after this comparison: most of its magnets, ordered alloys and semimetals, every crystal of over 24 atoms, and those with Pr, Nd or a noble gas.", "properties": {"valence offset": {"bar": "missed, with a mean error in a change of 0.92 eV, against a bar of 0.35 and 1.76 for predicting no change", "least_change_taken_as_resolved": "0.95 eV"}, "conduction offset": {"bar": "missed, with a mean error in a change of 0.70 eV, against a bar of 0.35 and 1.42 for predicting no change", "least_change_taken_as_resolved": "0.95 eV"}}}, "known_limit": "Our DFT code often warns that a k-mesh, which is shifted off Γ, lacks the crystal's symmetry. For 107 bulk crystals with that warning, the HSE06 gaps were within 0.1 eV of VASP's. Its effect on the slabs is untested.", "warnings": ["Under this face, InGaSb₂'s ordered cell has planes with unlike shares of In and Ga, where a random alloy's are alike. So its bare levels and the values belong to this ordering and ending, and needn't be the alloy's.", "InGaSb₂ is a small ordered cell, which stands for a crystal whose mixed atoms are usually disordered. Its gap and band edges may differ from a random one's by a few tenths of an eV.", "Nothing tests how far the two crystals would react in time, or whether this interface could be grown. Other faces, endings or oxygen contents can give very different values."], "caution": "Some of these results are doubtful; see the notes after them.", "substrate": {"formula": "ZrGeO4", "space_group": "I4_1/a", "lattice_lengths_A": [4.869, 4.869, 10.553], "face": "(112)", "cells_in_the_ending": 1, "outer_planes_before_relaxing": "O, O₂ at 0.4 Å, Zr₂Ge₂O at 1.1 Å, O at 1.3 Å", "on_the_relaxed_bare_face": "each element's outermost atom lies at a depth of 0.0 Å for O, 1.0 Å for Ge and 1.0 Å for Zr", "hse06_gap_eV": 5.82, "r2scan_rvv10_gap_without_spin_orbit_coupling_eV": 4.63, "spin_orbit_coupling_included": true, "bare_ionisation_energy_eV": 8.63, "bare_electron_affinity_eV": 2.8}, "film": {"formula": "InGaSb2", "space_group": "P-4m2", "lattice_lengths_A": [4.445, 4.445, 6.388], "face": "(100)", "cells_in_the_ending": 1, "outer_planes_before_relaxing": "GaSb, InSb at 2.2 Å", "on_the_relaxed_bare_face": "each element's outermost atom lies at a depth of 0.0 Å for Sb, 0.9 Å for Ga and 2.4 Å for In", "note": "The lattice lengths are the unstrained crystal's, and the bare levels the strained film's.", "hse06_gap_eV": 0.11, "r2scan_rvv10_gap_without_spin_orbit_coupling_eV": 0.06, "spin_orbit_coupling_included": true, "bare_ionisation_energy_eV": 4.61, "bare_electron_affinity_eV": 4.5}, "fit": "3 cells of InGaSb₂(100) on 2 of ZrGeO₄(112), with [001] along [11-1], in 86.8 Å² and 228 atoms; the film is strained by +3.3% and −1.4% in the plane and +0.0% along its normal", "values": {"valence_offset_eV": 3.28, "conduction_offset_eV": -2.43, "work_of_separation_J_per_m2": 1.01, "shortest_distance_across_A": 1.86, "interface_dipole_eV": -0.74, "alignment": "straddling (type I), with the lower conduction edge in InGaSb₂ and the higher valence edge in InGaSb₂"}, "standard_errors": {}, "definitions": {"valence_offset_eV": "The film's valence edge less the substrate's.", "conduction_offset_eV": "The film's conduction edge less the substrate's.", "work_of_separation_J_per_m2": "The energy to part the interface into two relaxed slabs, with the film still strained.", "shortest_distance_across_A": "The shortest distance between an atom of the substrate and one of the film.", "interface_dipole_eV": "How far joining raises the film's levels against the substrate's, from where a common vacuum level puts them."}, "search": ["the learned potential PET-MAD, with D3's dispersion, relaxed 32 placings of 2 pairs of endings, and has a work of separation of 0.97 J/m² for this one", "ZrGeO₄ ends, before relaxing and in one cell of its face, in O, O₂ at 0.4 Å, Zr₂Ge₂O at 1.1 Å, O at 1.3 Å", "InGaSb₂ ends, before relaxing and in one cell of its face, in GaSb, InSb at 2.2 Å", "InGaSb₂'s indices are on its ordered cell's axes, and its (100) is the (110) face of its parent zincblende"], "other_endings": ["in the same DFT with InGaSb₂ ending in InSb, GaSb at 2.2 Å, which ranks 0.12 J/m² behind: valence offset +3.24 eV, conduction offset −2.47 eV, dipole −0.93 eV and work of separation 0.90 J/m², with a bare ionisation energy of 4.46 eV for InGaSb₂ and In–O nearest across (its joined cell's furthest atom, of In, moved 0.55 Å)"], "bonding": "shortest distance across 1.86 Å (Ga–O, the film's atom first); contacts within 1.17 times their covalent radii and 0.7 Å of both atoms' shortest: Ga–O 3.5 per nm² at 1.86–1.94 Å, Sb–Ge 2.3 per nm² at 2.68–2.72 Å, Sb–Zr 1.2 per nm² at 3.03 Å", "structure": {"cell_A": [[6.3, 0.0, 0.0], [0.0, 13.77, 0.0], [0.0, 0.0, 56.0]], "symbols": "O O O O Zr Zr Ge Ge O O O O O O O O Zr Zr Ge Ge O O O O O O O O Zr Zr Ge Ge O O O O O O O O Zr Zr Ge Ge O O O O O O O O Zr Zr Ge Ge O O O O O O O O Zr Zr Ge Ge O O O O O O O O Zr Zr Ge Ge O O O O O O O O Zr Zr Ge Ge O O O O O O O O Zr Zr Ge Ge O O O O O O O O Zr Zr Ge Ge O O O O O O O O Zr Zr Ge Ge O O O O O O O O Zr Zr Ge Ge O O O O O O O O Zr Zr Ge Ge O O O O O O O O Zr Zr Ge Ge O O O O In Sb Ga Sb In Sb Ga Sb In Sb Ga Sb In Sb Ga Sb In Sb Ga Sb In Sb Ga Sb In Sb Ga Sb In Sb Ga Sb In Sb Ga Sb In Sb Ga Sb In Sb Ga Sb In Sb Ga Sb In Sb Ga Sb In Sb Ga Sb In Sb Ga Sb", "substrate_atoms": 168, "positions_from_the_learned_potential_A": [[2.78, 5.82, 7.34], [2.56, 1.8, 7.8], [4.8, 3.3, 7.61], [5.28, 0.25, 7.96], [4.37, 5.18, 8.39], [1.41, 13.64, 8.46], [4.37, 1.78, 8.34], [1.46, 3.25, 8.54], [0.51, 4.76, 8.31], [0.6, 1.88, 9.2], [2.83, 3.96, 9.37], [3.12, 6.64, 9.63], [4.5, 2.04, 10.13], [4.8, 4.83, 10.51], [0.57, 6.58, 10.49], [0.93, 3.62, 11.12], [6.3, 1.69, 11.28], [3.21, 3.44, 11.35], [0.03, 5.12, 11.33], [3.18, 0.02, 11.36], [2.24, 1.51, 11.53], [2.65, 5.38, 12.08], [4.74, 0.34, 12.12], [4.98, 3.12, 12.46], [0.14, 5.49, 13.06], [0.37, 1.4, 13.41], [2.48, 3.23, 13.46], [2.83, 0.21, 14.0], [1.93, 5.16, 14.2], [5.08, -0.0, 14.2], [1.93, 1.72, 14.2], [5.08, 3.44, 14.2], [4.17, 4.95, 14.41], [4.53, 1.93, 14.95], [0.33, 3.77, 14.99], [0.56, 6.56, 15.34], [2.02, 2.04, 15.94], [2.25, 4.84, 16.29], [4.36, 6.68, 16.34], [4.71, 3.65, 16.88], [3.81, 1.72, 17.09], [0.66, 3.44, 17.09], [3.81, 5.16, 17.09], [0.66, -0.0, 17.09], [6.05, 1.51, 17.29], [0.11, 5.37, 17.83], [2.21, 0.32, 17.88], [2.44, 3.12, 18.23], [3.91, 5.49, 18.83], [4.14, 1.4, 19.18], [6.24, 3.23, 19.22], [0.29, 0.21, 19.76], [5.69, 5.16, 19.97], [2.54, -0.0, 19.97], [5.69, 1.72, 19.97], [2.54, 3.44, 19.97], [1.63, 4.95, 20.17], [1.99, 1.93, 20.71], [4.09, 3.77, 20.76], [4.32, 6.56, 21.11], [5.8, 2.06, 21.72], [6.01, 4.83, 22.09], [1.83, 6.65, 22.14], [2.19, 3.67, 22.7], [1.29, 1.74, 22.87], [4.43, 3.45, 22.86], [1.25, 5.16, 22.9], [4.42, 0.03, 22.82], [3.53, 1.54, 23.06], [3.89, 5.39, 23.69], [5.96, 0.36, 23.62], [6.19, 3.13, 24.07], [1.36, 5.44, 24.65], [1.66, 1.33, 24.98], [3.67, 3.22, 25.18], [4.07, 0.15, 25.58], [3.12, 5.21, 25.76], [6.3, 0.03, 25.65], [3.16, 1.66, 25.91], [6.25, 3.45, 25.84], [5.37, 4.99, 26.07], [5.83, 1.88, 26.54], [1.5, 3.79, 26.75], [1.4, 6.67, 27.06], [2.78, 12.71, 7.34], [2.56, 8.68, 7.8], [4.8, 10.19, 7.61], [5.28, 7.14, 7.96], [4.37, 12.06, 8.39], [1.41, 6.76, 8.46], [4.37, 8.66, 8.34], [1.46, 10.13, 8.54], [0.51, 11.65, 8.31], [0.6, 8.76, 9.2], [2.83, 10.84, 9.37], [3.12, 13.53, 9.63], [4.5, 8.92, 10.13], [4.8, 11.72, 10.51], [0.57, 13.47, 10.49], [0.93, 10.5, 11.12], [6.3, 8.58, 11.28], [3.21, 10.32, 11.35], [0.03, 12.0, 11.33], [3.18, 6.91, 11.36], [2.24, 8.39, 11.53], [2.65, 12.26, 12.08], [4.74, 7.23, 12.12], [4.98, 10.0, 12.46], [0.14, 12.37, 13.06], [0.37, 8.28, 13.41], [2.48, 10.12, 13.46], [2.83, 7.1, 14.0], [1.93, 12.05, 14.2], [5.08, 6.89, 14.2], [1.93, 8.61, 14.2], [5.08, 10.33, 14.2], [4.17, 11.84, 14.41], [4.53, 8.82, 14.95], [0.33, 10.65, 14.99], [0.56, 13.45, 15.34], [2.02, 8.93, 15.94], [2.25, 11.73, 16.29], [4.36, 13.56, 16.34], [4.71, 10.54, 16.88], [3.81, 8.61, 17.09], [0.66, 10.33, 17.09], [3.81, 12.05, 17.09], [0.66, 6.89, 17.09], [6.05, 8.4, 17.29], [0.11, 12.26, 17.83], [2.21, 7.21, 17.88], [2.44, 10.0, 18.23], [3.91, 12.37, 18.83], [4.14, 8.28, 19.18], [6.24, 10.12, 19.22], [0.29, 7.1, 19.76], [5.69, 12.05, 19.97], [2.54, 6.89, 19.97], [5.69, 8.61, 19.97], [2.54, 10.33, 19.97], [1.63, 11.84, 20.17], [1.99, 8.82, 20.71], [4.09, 10.65, 20.76], [4.32, 13.45, 21.11], [5.8, 8.93, 21.7], [6.01, 11.72, 22.04], [1.83, 13.59, 22.08], [2.2, 10.54, 22.65], [1.29, 8.6, 22.85], [4.45, 10.29, 22.82], [1.28, 12.04, 22.74], [4.4, 6.88, 22.84], [3.52, 8.39, 23.01], [3.89, 12.28, 23.57], [5.95, 7.2, 23.63], [6.21, 10.0, 23.97], [1.33, 12.42, 24.46], [1.65, 8.18, 24.89], [3.78, 10.1, 24.93], [3.97, 7.15, 25.74], [3.08, 11.99, 25.52], [6.23, 7.0, 25.72], [3.05, 8.74, 25.86], [6.27, 10.33, 25.73], [5.38, 11.84, 26.1], [5.8, 8.85, 26.52], [1.66, 10.52, 26.22], [1.57, 13.07, 26.85], [5.47, 5.45, 47.93], [0.59, 7.74, 48.66], [1.81, 7.74, 46.28], [3.26, 5.45, 46.23], [5.02, 5.45, 44.01], [0.37, 7.74, 44.01], [1.86, 7.74, 41.79], [3.3, 5.45, 41.79], [5.02, 5.45, 39.57], [0.37, 7.74, 39.57], [1.86, 7.74, 37.35], [3.3, 5.45, 37.35], [5.02, 5.45, 35.13], [0.37, 7.74, 35.12], [1.9, 7.84, 32.95], [3.19, 5.46, 33.05], [5.07, 5.43, 31.04], [0.34, 7.69, 30.84], [1.88, 7.34, 28.72], [3.64, 5.47, 28.76], [5.47, 10.04, 47.93], [0.59, 12.33, 48.66], [1.81, 12.33, 46.28], [3.26, 10.04, 46.23], [5.02, 10.04, 44.01], [0.37, 12.33, 44.01], [1.86, 12.33, 41.79], [3.3, 10.04, 41.79], [5.02, 10.04, 39.57], [0.37, 12.33, 39.57], [1.86, 12.33, 37.35], [3.3, 10.04, 37.35], [5.02, 10.04, 35.13], [0.37, 12.33, 35.12], [1.84, 12.32, 32.85], [3.39, 10.08, 32.81], [4.98, 9.9, 30.4], [0.26, 12.29, 30.63], [1.93, 12.6, 28.59], [3.0, 9.82, 28.38], [5.47, 0.85, 47.93], [0.59, 3.15, 48.66], [1.81, 3.15, 46.28], [3.26, 0.86, 46.23], [5.02, 0.86, 44.01], [0.37, 3.15, 44.01], [1.86, 3.15, 41.79], [3.3, 0.86, 41.79], [5.02, 0.86, 39.57], [0.37, 3.15, 39.57], [1.86, 3.15, 37.35], [3.3, 0.86, 37.35], [5.02, 0.86, 35.13], [0.37, 3.15, 35.12], [1.91, 3.1, 32.94], [3.35, 0.83, 32.83], [5.09, 0.95, 30.56], [0.38, 3.21, 30.79], [1.88, 3.58, 28.63], [3.14, 1.25, 28.57]], "relaxed_positions_A": [[2.78, 5.82, 7.34], [2.56, 1.8, 7.8], [4.8, 3.3, 7.61], [5.28, 0.25, 7.96], [4.37, 5.18, 8.39], [1.41, 13.64, 8.46], [4.37, 1.78, 8.34], [1.46, 3.25, 8.54], [0.51, 4.76, 8.31], [0.6, 1.88, 9.2], [2.83, 3.96, 9.37], [3.12, 6.64, 9.63], [4.5, 2.04, 10.13], [4.8, 4.83, 10.51], [0.57, 6.58, 10.49], [0.93, 3.62, 11.12], [6.3, 1.69, 11.28], [3.21, 3.44, 11.35], [0.03, 5.12, 11.33], [3.18, 0.02, 11.36], [2.24, 1.51, 11.53], [2.65, 5.38, 12.08], [4.74, 0.34, 12.12], [4.98, 3.12, 12.46], [0.14, 5.49, 13.06], [0.37, 1.4, 13.41], [2.48, 3.23, 13.46], [2.83, 0.21, 14.0], [1.93, 5.16, 14.2], [5.08, 0.0, 14.2], [1.93, 1.72, 14.2], [5.08, 3.44, 14.2], [4.17, 4.95, 14.41], [4.53, 1.93, 14.95], [0.33, 3.77, 14.99], [0.56, 6.56, 15.34], [2.02, 2.04, 15.94], [2.25, 4.84, 16.29], [4.36, 6.68, 16.34], [4.71, 3.65, 16.88], [3.81, 1.72, 17.09], [0.66, 3.44, 17.09], [3.81, 5.16, 17.09], [0.66, 0.0, 17.09], [6.05, 1.51, 17.29], [0.11, 5.37, 17.83], [2.21, 0.32, 17.88], [2.44, 3.12, 18.23], [3.91, 5.49, 18.83], [4.14, 1.4, 19.18], [6.24, 3.23, 19.22], [0.29, 0.21, 19.76], [5.69, 5.16, 19.97], [2.54, 0.0, 19.97], [5.69, 1.72, 19.97], [2.54, 3.44, 19.97], [1.63, 4.95, 20.17], [1.99, 1.93, 20.71], [4.09, 3.77, 20.76], [4.32, 6.56, 21.11], [5.8, 2.05, 21.71], [6.01, 4.83, 22.08], [1.82, 6.65, 22.13], [2.18, 3.66, 22.69], [1.29, 1.74, 22.89], [4.43, 3.45, 22.88], [1.25, 5.16, 22.88], [4.42, 0.03, 22.83], [3.52, 1.53, 23.06], [3.88, 5.39, 23.66], [5.96, 0.35, 23.62], [6.19, 3.13, 24.07], [1.35, 5.44, 24.63], [1.66, 1.33, 24.97], [3.66, 3.23, 25.15], [4.07, 0.15, 25.58], [3.1, 5.22, 25.75], [6.29, 0.02, 25.67], [3.16, 1.67, 25.93], [6.26, 3.45, 25.84], [5.37, 4.99, 26.05], [5.81, 1.89, 26.53], [1.5, 3.79, 26.74], [1.42, 6.62, 27.03], [2.78, 12.71, 7.34], [2.56, 8.68, 7.8], [4.8, 10.19, 7.61], [5.28, 7.14, 7.96], [4.37, 12.06, 8.39], [1.41, 6.76, 8.46], [4.37, 8.66, 8.34], [1.46, 10.13, 8.54], [0.51, 11.65, 8.31], [0.6, 8.76, 9.2], [2.83, 10.84, 9.37], [3.12, 13.53, 9.63], [4.5, 8.92, 10.13], [4.8, 11.72, 10.51], [0.57, 13.47, 10.49], [0.93, 10.5, 11.12], [6.3, 8.58, 11.28], [3.21, 10.32, 11.35], [0.03, 12.0, 11.33], [3.18, 6.91, 11.36], [2.24, 8.39, 11.53], [2.65, 12.26, 12.08], [4.74, 7.23, 12.12], [4.98, 10.0, 12.46], [0.14, 12.37, 13.06], [0.37, 8.28, 13.41], [2.48, 10.12, 13.46], [2.83, 7.1, 14.0], [1.93, 12.05, 14.2], [5.08, 6.89, 14.2], [1.93, 8.61, 14.2], [5.08, 10.33, 14.2], [4.17, 11.84, 14.41], [4.53, 8.82, 14.95], [0.33, 10.65, 14.99], [0.56, 13.45, 15.34], [2.02, 8.93, 15.94], [2.25, 11.73, 16.29], [4.36, 13.56, 16.34], [4.71, 10.54, 16.88], [3.81, 8.61, 17.09], [0.66, 10.33, 17.09], [3.81, 12.05, 17.09], [0.66, 6.89, 17.09], [6.05, 8.4, 17.29], [0.11, 12.26, 17.83], [2.21, 7.21, 17.88], [2.44, 10.0, 18.23], [3.91, 12.37, 18.83], [4.14, 8.28, 19.18], [6.24, 10.12, 19.22], [0.29, 7.1, 19.76], [5.69, 12.05, 19.97], [2.54, 6.89, 19.97], [5.69, 8.61, 19.97], [2.54, 10.33, 19.97], [1.63, 11.84, 20.17], [1.99, 8.82, 20.71], [4.09, 10.65, 20.76], [4.32, 13.45, 21.11], [5.8, 8.93, 21.7], [6.01, 11.73, 22.03], [1.82, 13.58, 22.08], [2.18, 10.54, 22.63], [1.28, 8.61, 22.87], [4.45, 10.29, 22.83], [1.27, 12.04, 22.75], [4.4, 6.88, 22.84], [3.52, 8.39, 23.01], [3.88, 12.28, 23.56], [5.95, 7.2, 23.62], [6.19, 10.01, 23.98], [1.32, 12.41, 24.46], [1.64, 8.19, 24.89], [3.77, 10.1, 24.94], [3.97, 7.15, 25.7], [3.06, 12.01, 25.53], [6.23, 6.99, 25.71], [3.04, 8.75, 25.89], [6.25, 10.33, 25.74], [5.36, 11.84, 26.1], [5.79, 8.83, 26.53], [1.64, 10.51, 26.22], [1.57, 13.06, 26.84], [5.43, 5.45, 47.89], [0.55, 7.74, 48.62], [1.77, 7.74, 46.24], [3.21, 5.45, 46.19], [4.98, 5.45, 43.98], [0.33, 7.74, 43.97], [1.82, 7.74, 41.75], [3.26, 5.45, 41.75], [4.98, 5.45, 39.53], [0.33, 7.74, 39.53], [1.82, 7.74, 37.31], [3.26, 5.45, 37.31], [4.98, 5.45, 35.09], [0.33, 7.74, 35.09], [1.85, 7.86, 32.91], [3.11, 5.47, 33.05], [5.02, 5.41, 31.11], [0.29, 7.68, 30.79], [1.86, 7.27, 28.72], [3.71, 5.45, 28.71], [5.43, 10.04, 47.89], [0.55, 12.33, 48.62], [1.77, 12.33, 46.24], [3.21, 10.04, 46.19], [4.98, 10.04, 43.98], [0.33, 12.33, 43.97], [1.82, 12.33, 41.75], [3.26, 10.04, 41.75], [4.98, 10.04, 39.53], [0.33, 12.33, 39.53], [1.82, 12.33, 37.31], [3.26, 10.04, 37.31], [4.98, 10.04, 35.09], [0.33, 12.33, 35.09], [1.8, 12.32, 32.83], [3.34, 10.09, 32.76], [4.96, 9.91, 30.37], [0.25, 12.29, 30.59], [1.97, 12.54, 28.58], [2.95, 9.8, 28.39], [5.43, 0.86, 47.89], [0.55, 3.15, 48.62], [1.77, 3.15, 46.24], [3.21, 0.86, 46.19], [4.98, 0.86, 43.98], [0.33, 3.15, 43.97], [1.82, 3.15, 41.75], [3.26, 0.86, 41.75], [4.98, 0.86, 39.53], [0.33, 3.15, 39.53], [1.82, 3.15, 37.31], [3.26, 0.86, 37.31], [4.98, 0.86, 35.09], [0.33, 3.15, 35.09], [1.88, 3.08, 32.92], [3.32, 0.81, 32.78], [5.09, 0.94, 30.52], [0.35, 3.22, 30.77], [1.85, 3.62, 28.64], [3.07, 1.26, 28.57]], "largest_force_eV_per_A": 0.047}, "notes_on_the_results": {"warnings": ["r²SCAN inverts InGaSb₂'s bands, at least with spin–orbit coupling, so its shifts are those of its p and s levels at Γ, which were told apart once beforehand. Its edges are less sure for that."]}, "run_times": ["structure search with the learned potential PET-MAD and D3 (228 atoms): 623 s on 16 vCPUs (Intel Xeon).", "r²SCAN+rVV10 potentials and edges of a bulk crystal in our DFT code, 2 runs (4 to 12 atoms): 4 to 6 s each on 16 vCPUs (AMD EPYC).", "HSE06 band edges of a bulk crystal in our DFT code, 2 runs (4 to 12 atoms): 6 to 14 s each on 16 vCPUs (AMD EPYC).", "r²SCAN+rVV10 relaxation of a slab in our DFT code, 5 runs (60 to 228 atoms): 168 to 3,093 s each on 16 vCPUs (Intel Xeon).", "r²SCAN+rVV10 single point of a slab in our DFT code, 5 runs (60 to 228 atoms): 64 to 937 s each on 16 vCPUs (AMD EPYC, Intel Xeon)."]}